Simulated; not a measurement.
{"series": "Thermal ALD from MoO2Cl2 and SiHCl3 and then H2", "what_changes": "the film or its face", "about": "These values are gathered from the members' own records, and the series may have further members that aren't given here. A pair of members is compared in the methods that have both. The methods disagree on it if two put it in opposite orders, each by more than any stated margin, and it's otherwise too close to tell if one is within that margin. Signs are counted likewise. A percentage is null where the mean size is within the margin. Agreement between methods doesn't show that they're right.", "quantities": [{"quantity": "the width of the film's window of self-limited growth up to 400 °C, in K (25 for each temperature in it)", "methods_and_checks": ["Our own mean-field simulations of thermal ALD on one face of the film, every 25 °C from 50 to 650 °C, with rate constants from plane-wave DFT: rev-vdW-DF2's structures and vibrations, and each functional's single points. Doses are 10 Pa of the precursor for 2 s and 100 Pa of each co-reactant for 10 s. optB88-vdW is close kin to rev-vdW-DF2, and RPBE has no dispersion, which can give a molecule a false barrier to landing. The model has only the film's own surface and buries free carbon only where a quantity says so, so it can miss the decomposition that ends a real window. It assumes that by-products never return, so that an uphill cycle can run, that a dose of Si or B limits itself, and that just one layer of a compound film can react in a cycle, and mixes freely. It also assumes that H and a co-reactant's own species don't crowd the precursor's, though in DFT's layers they do. Many windows rest on that, so a note gives rev-vdW-DF2's value with shared crowding where it differs. Each cycle has its own list of steps, whose choice can change a carbon-bearing precursor's growth hundreds of times, and decide whether there is any. A full layer can jam, since a step's products need their whole size in it, which can give a false lack of growth. Growth can be very sensitive to those sizes: making one residue 7% smaller cut one cycle's a hundredfold, and giving fragments that differ only in H their own sizes, in place of one, moved some onsets by over 200 K, in several functionals alike. Growth counts as the film's where it's near its composition, the precursor doesn't go on depositing with its residues, and no one foreign solid stays favoured, with over one atom a nm² of its foreign elements on the face, through all the doses (in unlimited growth, the precursor's) of the last cycle, or of most of the last ones where they swing. One usually is after some dose, so a real film may be impure. Growth doesn't count as self-limited where a longer dose of the precursor, or of a co-reactant with Al or Zn, was found to raise the deposit steeply, to several layers. All four functionals put every checked deposition from a halide, a carbonyl or RuO4 too far uphill, by about half of its enthalpy's mean size, so a lack of growth, or etching, may be false even where they agree. This model missed our pass mark against published processes (70% of each outcome right, and temperatures within 50 K, better than guessing their median and 75% in order). So did an earlier version, whose cases guided its changes. It ran at its own doses, on flat faces, and is fitted to no case, but wasn't built blind to any. Growth counted, self-limited or not, at any temperature that the paper tried, unless one foreign solid stayed favoured. The figures are rev-vdW-DF2's. Its new cases are too few for a pass. Of 6 processes that grew the metal, it grew it in 3, but all of those are just old cases with one more dose. In 6 that grew an oxide or a nitride, it grew no metal, but nothing else either. For 7 precursors, its temperatures of decomposition were a mean 219 K from the published ones (42% of the absolute temperature; +162 K with its sign), or 120 K (23%; +40 K) if their carbon can become graphite, against 85 K for guessing their median. Many of the published ones are only upper bounds, and one is disputed. On the old cases, which are no test of the changes, it grew the metal in 19 of the 24 that did (RPBE in 4, and rev-vdW-DF2 in 2 if every adsorbate crowds every other), and wrongly in 3 of the 11 that didn't. It was off by 78 K (16%; +58 K) in 18 lowest reported temperatures of growth, against 47 K for guessing, and by 267 K (50%; +255 K) in 8 of decomposition, or 126 K (24%; +37 K) with graphite, against 86 K. Temperatures outside 50 to 650 °C count as those ends, and without graphite 9 of the 15 precursors didn't decompose below 650 °C. Most of the processes that grew the metal burn the ligands of Ru, Rh or Ir, and none confirms the model's growth from a chloride, or of a silicide or an aluminide. The model also missed our pass mark on published processes for Co, Cu, Ni, Pt, W and four nitrides, with no silicide or aluminide among them. They were listed beforehand, but the model was then changed after runs on closely related cycles, and a few weren't calculated. In rev-vdW-DF2 it grew the metal in 13 of 15 that did (7 if every adsorbate crowds every other, and 4 in RPBE), though two of those were only a Cu precursor's own decomposition. The count stayed at 13 until more of nitrogen's steps were added, which made it 14, but that came after these results had been seen, so the gain is no test. It grew the metal in just 2 of 12 more that had been set aside as poorer tests. It grew a conducting nitride in 2 of 10 that did, and only from 450 °C. Of 28 that gave an oxide, another nitride or nothing, it wrongly grew the conductor in 11 (4 with that crowding), and nothing in 14. With O₂ or O₃ as the only co-reactant, all 12 processes of Co, Cu, Ni and W really gave oxides, but it gave the metal in 7. It was off by a mean 122 K (23% of the absolute temperature; +89 K with its sign) in 11 lowest reported temperatures of growth, most of all on the nitrides, against 79 K for guessing their median. In 11 temperatures of decomposition, many only bounds and none on Cu or Ni, it was off by 264 K (51%; +264 K), or 135 K (26%; +84 K) with graphite, against 66 K. Those figures count as 650 °C the 2 that didn't grow below that, and the 7 that didn't decompose (1 with graphite)."], "members": [{"member": "Mo₃Si(110)", "note": "SiO leaves as fast as its vapour pressure in the model allows at 550 to 650 °C in rev-vdW-DF2; 550 to 650 °C in optB88-vdW; 425 to 500 °C in RPBE. That rate is an upper bound, and the pressure can be several powers of ten off, so any etching, onset or end of growth there is unsure. At 275 to 375 °C in rev-vdW-DF2; 350 °C in optB88-vdW the cycles don't settle, but swing, and their mean is given. Such swings need the model's uniform layer, and may not be real. In rev-vdW-DF2 at 300 to 400 °C a dose converts or removes nearly all of the main solid in the one layer within reach, so with a deeper reach it might go on. Near or below the simulated amounts of O*, DFT's layers rebuild the face or react, so their saturation is unsure, and a real face may go on reacting.", "rev-vdW-DF2": 0.0, "r²SCAN+rVV10": 0.0, "optB88-vdW": 0.0, "RPBE": 0.0}, {"member": "Mo₅Si₃(110)", "note": "MoOCl2 or SiO leaves as fast as its vapour pressure in the model allows at 550 to 650 °C in rev-vdW-DF2; 350 °C in r²SCAN+rVV10; 575 to 650 °C in optB88-vdW; 425 °C in RPBE. That rate is an upper bound, and the pressure can be several powers of ten off, so any etching, onset or end of growth there is unsure. Near or below the simulated amounts of O*, DFT's layers rebuild the face or react, so their saturation is unsure, and a real face may go on reacting.", "rev-vdW-DF2": 0.0, "r²SCAN+rVV10": 0.0, "optB88-vdW": 0.0, "RPBE": 0.0}, {"member": "hexagonal MoSi₂(10-11)", "note": "SiO leaves as fast as its vapour pressure in the model allows at 550 to 650 °C in rev-vdW-DF2; 575 to 650 °C in optB88-vdW. That rate is an upper bound, and the pressure can be several powers of ten off, so any etching, onset or end of growth there is unsure. At 375 to 400 °C in rev-vdW-DF2 the cycles don't settle, but swing, and their mean is given. Such swings need the model's uniform layer, and may not be real. Up to 400 °C the film is etched as MoOCl3 in only some functionals (400 °C in rev-vdW-DF2), so that may be their error. Near or below the simulated amounts of O*, DFT's layers rebuild the face or react, so their saturation is unsure, and a real face may go on reacting.", "rev-vdW-DF2": 0.0, "r²SCAN+rVV10": 0.0, "optB88-vdW": 0.0, "RPBE": 0.0}, {"member": "tetragonal MoSi₂(110)", "note": "With shared crowding, 25 K. MoO2Cl or SiO leaves as fast as its vapour pressure in the model allows at 450 and 550 to 650 °C in rev-vdW-DF2; 500 to 525 °C in r²SCAN+rVV10; 475 and 575 to 650 °C in optB88-vdW; 425 to 525 °C in RPBE. That rate is an upper bound, and the pressure can be several powers of ten off, so any etching, onset or end of growth there is unsure. At 325 to 425 °C in rev-vdW-DF2; 400 °C in optB88-vdW the cycles don't settle, but swing, and their mean is given. Such swings need the model's uniform layer, and may not be real. In rev-vdW-DF2 at 325 to 400 °C a dose converts or removes nearly all of the main solid in the one layer within reach, so with a deeper reach it might go on.", "rev-vdW-DF2": 0.0, "r²SCAN+rVV10": 0.0, "optB88-vdW": 0.0}, {"member": "tetragonal MoSi₂(112)", "note": "SiO leaves as fast as its vapour pressure in the model allows at 550 to 650 °C in rev-vdW-DF2; 575 to 650 °C in optB88-vdW. That rate is an upper bound, and the pressure can be several powers of ten off, so any etching, onset or end of growth there is unsure. Up to 400 °C the film is etched as MoOCl3 in only some functionals (375 to 400 °C in rev-vdW-DF2), so that may be their error. Up to 400 °C the film is etched as MoCl4 in only some functionals (400 °C in optB88-vdW), so that may be their error. Near or below the simulated amounts of O*, DFT's layers rebuild the face or react, so their saturation is unsure, and a real face may go on reacting.", "rev-vdW-DF2": 0.0, "r²SCAN+rVV10": 0.0, "optB88-vdW": 0.0, "RPBE": 0.0}]}]}